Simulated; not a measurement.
{"formula": "Cs2TiSe2S", "space_group": "P-1", "property": "orbital make-up of the electronic states", "method": {"name": "r²SCAN+rVV10, with Löwdin's projections of the states", "program": "our DFT code", "known_error": "In our tests on 61 crystals, our DFT code and VASP agreed within 0.05 eV on a centre and 1 point on a share nine times in ten, but another choice of orbitals often changes a share by 10 to 60% of itself, and typically moves a centre by 0.1 eV, or by 0.3 for an early metal's d and 0.7 for a metal's p."}, "notes": ["Our DFT code projects the states on free atoms' orbitals, made orthogonal by Löwdin's method, and our own script averages over energy, so counts and shares are approximate.", "A shell's centre is the mean energy of the middle 80% of its filled states, over all its element's atoms, and its marks are the means around their 10% and 90% points. Its count includes its share of the bonds, so a formally empty shell has one too.", "Energies are from the valence-band top, and states are counted down to −17 eV. A shell may have gaps between its marks, so its centre is a mean and needn't be a level. Weight in a distant band can pull a mark far out, and the centre too.", "The shares of the highest filled and the lowest empty state are means over any states that are degenerate with them. Those within 0.3 eV can differ, since a flatter band nearby can outweigh that state.", "The rest of the states lies in shells that aren't named, such as most elements' outer s, or in no orbital, as between the atoms. Most metals' empty p shells aren't projected on, so their neighbours' counts and shares take in part of that weight.", "The empty d shell of Cs isn't projected on, so the other atoms' shares take in part of that weight.", "These states are calculated without spin–orbit coupling, which would split Cs 5p and Se 4p.", "The remaining notes are on the crystal's structure and ground state.", "The gap in r²SCAN+rVV10 is typically 20 to 30% too narrow, by our tests."], "values": {"filled_shells": {"Cs 5p": {"electrons_per_atom": 6.0, "centre_eV": -7.58, "lower_mark_eV": -7.8, "upper_mark_eV": -7.4}, "Ti 3d": {"electrons_per_atom": 2.7, "centre_eV": -1.72, "lower_mark_eV": null, "upper_mark_eV": -0.8}, "Se 4p": {"electrons_per_atom": 4.9, "centre_eV": -0.96, "lower_mark_eV": -1.8, "upper_mark_eV": -0.2}, "S 3p": {"electrons_per_atom": 4.8, "centre_eV": -2.32, "lower_mark_eV": -3.1, "upper_mark_eV": -1.0}}, "shares_within_0.3_eV_of_the_valence_band_top_percent": {"Se 4p": 82, "S 3p": 13, "Ti 3d": 2, "the rest": 3}, "shares_within_0.3_eV_of_the_conduction_band_bottom_percent": {"Ti 3d": 83, "S 3p": 4, "Se 4p": 3, "the rest": 10}, "shares_of_the_highest_filled_state_percent": {"Se 4p": 82, "S 3p": 14, "Ti 3d": 1, "the rest": 3}, "shares_of_the_lowest_empty_state_percent": {"Ti 3d": 83, "S 3p": 4, "Se 4p": 3, "the rest": 10}}, "structure": {"cell": {"a": 7.356, "b": 7.888, "c": 9.12, "alpha": 73.16, "beta": 69.24, "gamma": 65.74}, "sites": [["Cs", "2i", 0.0804, 0.19, 0.1511], ["Cs", "2i", 0.3411, 0.5626, 0.3127], ["Ti", "2i", 0.3777, 0.0507, 0.6726], ["Se", "2i", 0.1696, 0.3541, 0.7268], ["Se", "2i", 0.3909, 0.8282, 0.9044], ["S", "2i", 0.2952, 0.9549, 0.4919]], "relaxed_in": "r²SCAN+rVV10", "starting_structure": "a guess, made by putting other elements into another crystal's structure, and relaxing or resizing it with learned potentials"}, "ground_state": {"method": "r²SCAN+rVV10", "program": "our DFT code", "energy_above_hull_meV_per_atom": 31, "magnetic_order": "none"}, "notes_on_the_results": {"notes": ["Part of Ti 3d lies far down, among the s bands, which pull its lower mark down to −5.7 eV, so that isn't given as a value.", "The highest energy at which Cs 5p holds most of the states is −7.38 eV, and the next band begins 4.15 eV above that."]}, "run_times": {"this_property": ["Our DFT code, r²SCAN+rVV10 single point with density of states (12 atoms, 48 k-points, 504-point k-mesh for the density of states): 52 s on 16 vCPUs (AMD EPYC)."]}}